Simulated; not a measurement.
{"formula": "La4FeOS6", "space_group": "Cm", "property": "effective masses", "method": {"name": "r²SCAN without spin–orbit coupling or phonons, as the bare bands' conductivity masses, averaged over each edge's carriers at 300 K", "program": "The DFT code and BoltzTraP2 26.3.1", "known_error": "We have no test on magnets or on bands as narrow as its electrons' and holes', whose masses depend strongly on the functional, and whose real carriers often hop as small polarons."}, "notes": ["A carrier's mass is the harmonic mean over directions.", "The distance to the next band is the least at one k-point, among the states within 0.1 eV of the edge.", "The moments are held in their order, which a real crystal may have lost at 300 K. Another order, even of nearly the same energy, can halve or double a heavy mass.", "The remaining notes are on the crystal's structure and ground state.", "r²SCAN can choose the wrong magnetic order, or give one to a crystal that really has none."], "caution": "Some of these results are doubtful; see the notes after them.", "structure": {"cell": {"a": 16.492, "b": 9.458, "c": 7.016, "beta": 90.97}, "sites": [["La", "2a", 0, 0, 0], ["La", "2a", 0.1359, 0, 0.4695], ["La", "2a", 0.4616, 0, 0.9712], ["La", "2a", 0.6015, 0, 0.508], ["La", "4b", 0.2023, 0.2023, 0.0076], ["La", "4b", 0.3981, 0.2065, 0.5015], ["Fe", "2a", 0.794, 0, 0.2686], ["Fe", "2a", 0.799, 0, 0.9167], ["O", "2a", 0.1337, 0, 0.1265], ["O", "2a", 0.466, 0, 0.6257], ["S", "2a", 0.2701, 0, 0.7287], ["S", "2a", 0.329, 0, 0.2287], ["S", "2a", 0.6667, 0, 0.9134], ["S", "2a", 0.9238, 0, 0.3778], ["S", "4b", 0.0322, 0.298, 0.2272], ["S", "4b", 0.0666, 0.2015, 0.7233], ["S", "4b", 0.2332, 0.3055, 0.3955], ["S", "4b", 0.3675, 0.3001, 0.896]], "relaxed_in": "r²SCAN", "starting_structure": "a guess, made by putting other elements into another crystal's structure, and relaxing or resizing it with learned potentials"}, "values": {"electron_mass_mₑ": 8.6, "electron_masses_by_direction_mₑ": {"at 16° from [10−1]": 5.2, "along b": 7.7, "at 28° from [101]": 42}, "electron_density_of_states_mass_mₑ": 4.7, "effective_density_of_conduction_states_at_300_K_per_cm3": 2.5e+20, "distance_to_the_next_conduction_band_of_its_spin_eV": 0.29, "hole_mass_mₑ": 15, "hole_masses_by_direction_mₑ": {"along b": 8.1, "at 17° from [101]": 17, "at 27° from [10−1]": 44}, "hole_density_of_states_mass_mₑ": 5.8, "effective_density_of_valence_states_at_300_K_per_cm3": 3.5e+20, "distance_to_the_next_valence_band_of_its_spin_eV": 0.82}, "ground_state": {"method": "r²SCAN", "program": "dft", "energy_above_hull_meV_per_atom": 26, "magnetic_order": "antiferromagnetic"}, "notes_on_the_results": {"notes": ["The gap of these bands, 0.49 eV, is well under HSE06's, 1.89, but HSE06 can overstate the gaps of such compounds, so either may be the nearer.", "The real crystal may be a metal, without these band edges.", "The magnetic cell is twice as large as the crystal's primitive cell. That folds the bands, so the next band can be the same one, brought from another wavevector.", "The remaining notes are on the crystal's structure and ground state.", "The crystal's relaxation began in space group P3m1 with 24 atoms in the primitive cell, and didn't keep that symmetry.", "Without a U, the gap in r²SCAN of a compound with moments on an open d shell can be several times too narrow."]}, "run_times": {"this_property": ["r²SCAN single point with band energies, 6 runs (48 atoms, 48 k-points, spin-polarised): from 2.0 min (bands at 21 k-points) to 12 min (bands at 160 k-points) on 16 vCPUs (AMD EPYC), summing to 47 min.", "BoltzTraP2, band interpolation and Boltzmann transport (48 atoms, 8 bands, 53 irreducible k-points): 3 s on 4 vCPUs (AMD EPYC).", "Together these used 13 vCPU-hours."]}}